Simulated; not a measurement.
{"reaction": "RhCl3 + AlI3 → RhCl2I + AlClI2", "what": "Exchange of ligands in the gas: Cl on Rh changes places with I on the Al of AlI3.", "about": "One reaction of two uncharged molecules in the gas. The first is a precursor for atomic layer or chemical vapour deposition, a fragment of one or the product of its earlier exchanges, and the other a co-reactant, etchant, by-product or radical that it may meet. Such reactions run where doses overlap, and are only analogues of those on a surface. The reaction was listed by rule, so the same pair may react faster in another way, and its molecules may never have been made. Each is taken as a monomer, though some, such as BH3 and many of Al's, dimerise. Formulas show which atoms are joined, and no multiple bonds.", "method": {"program": "PySCF 2.15.1, in Gaussian basis sets with density fitting. Elements beyond Kr have scalar-relativistic core potentials, and lighter ones no relativity.", "search": "The learned potential OrbMol-v2 searched each molecule's shapes, conformers and spins. It sought the path from random guesses with the bonds half made, and by drawing the free molecules together, and followed each saddle down on both sides. Isomers of one complex are taken to interconvert freely.", "structures": "The lowest few forms of each molecule and the lowest path's saddles were relaxed in ωB97X-D3(BJ), in def2-TZVP with def2-SVP on C and H. So were that path's intermediates, and the reactants' complex and the deepest one where the potential binds them by over 34 kJ/mol, in one whole spin. That functional also gave the harmonic vibrations (by finite differences), the dipoles, the Mayer bond orders and the Hirshfeld charges, whose free atoms are spherical, spin-restricted Hartree–Fock ones.", "energies": "Single points on those structures in def2-TZVPD, with no counterpoise correction. ωB97M-V is the main method, and each molecule has the spin that is lowest in it. Open shells are unrestricted, and so is a singlet saddle, pair's complex or molecule with a partly filled d shell, where ωB97X-D3(BJ) finds that lower. Those states were tested for stability only in that functional, from which the others start. The d⁰ molecules of Cr, Ru and Os were tested too, unless a doubt says otherwise, but are taken as open shells only where all four functionals prefer that by 8 kJ/mol or more, since exact exchange favours it. Other singlet molecules are restricted and untested. r²SCAN has no exact exchange, and usually puts barriers too low. Spin–orbit coupling is left out, but for the levels of free O, OH and halogen atoms, which are from separate first-order PBE0 runs in our DFT code.", "thermal_terms": "Ideal gases at 1 bar, of rigid rotors with unscaled harmonic vibrations, each in one conformer. The entropy of modes under about 100 cm⁻¹ is damped by Grimme's formula. All the methods share these terms.", "rates": "Transition-state theory from the free reactants over each saddle, with Eckart's tunnelling. That is in series with their meeting, as hard spheres 5 Å across, and with the products' parting, by detailed balance with such a meeting (or for a single product, with its falling apart at kT/h). They're forward rates, in the limit of high pressure, with any complex in a steady state. An error of 10 kJ/mol changes one eightfold at 300 °C. The shared entropies' error can be tenfold too, and isn't in the spread."}, "known_errors": ["Against measurements on small molecules, ωB97M-V missed three of our five marks. Its reaction enthalpies are off by 7 kJ/mol on average (8%) in 27 cases with no transition metal, which passed, and by 20 (24%) in 14 with one, which missed. Its 16 rates of abstraction are off threefold on average, which passed. Its 12 other rates are off twentyfold, and their changes between like cases by 106%, which missed. The worst are its only two of transition metals: Ti(NMe2)4 with NH3 is ten million times too slow, for no known reason, and Fe(CO)4 with H2, which changes spin, 20,000 times too fast. Its 20 activation energies are off by 7 kJ/mol (42%), which missed. In that order CCSD(T), which lacks that Ti case, is off by 6%, 16%, elevenfold, eightfold and 21%. Four more cases have no calculated rate. Nearly all the rates are of silanes and germanes, and none is of Mo, W, Ru, Rh or Ir, nor of an exchange between centres, a silylation, an addition to an oxo or a transfer of O.", "In 47 random cases with a rate, most of them small, a separate search from other random starts gave one over ten times higher in 1 (2%), by 300,000 times, and over ten times lower in 2.", "DFT refines only the potential's lowest saddle for a stage, unless that fails. "], "molecules": {"RhCl3": {"spin": "singlet", "other_spins_over_it_kJ_mol": {"triplet": {"ωB97M-V": 8.6, "PW6B95-D3(BJ)": -3.1, "PBE0-D3(BJ)": -10.5, "r²SCAN-D4": -22.6}, "quintet": {"ωB97M-V": 30.4, "PW6B95-D3(BJ)": 22.2, "PBE0-D3(BJ)": 11.1, "r²SCAN-D4": -10.9}}, "reacting_bonds": ["Rh–Cl 2.16 Å, order 1.09"], "charges_e": ["Rh +0.47"], "dipole_D": 2.44, "symmetry_number": 3}, "AlI3": {"spin": "singlet", "reacting_bonds": ["Al–I 2.43 Å, order 1.29"], "charges_e": ["Al +0.35"], "dipole_D": 0.01, "symmetry_number": 6}, "RhCl2I": {"spin": "triplet", "other_spins_over_it_kJ_mol": {"singlet": {"ωB97M-V": 0.0, "PW6B95-D3(BJ)": 11.7, "PBE0-D3(BJ)": 18.6, "r²SCAN-D4": 29.1}}, "reacting_bonds": ["Rh–I 2.46 Å, order 1.20"], "charges_e": ["Rh +0.39"], "dipole_D": 0.24, "symmetry_number": 2}, "AlClI2": {"spin": "singlet", "reacting_bonds": ["Al–Cl 2.07 Å, order 1.26"], "charges_e": ["Al +0.41"], "dipole_D": 0.55, "symmetry_number": 2}}, "reaction_enthalpy_at_298_K_kJ_mol": {"ωB97M-V": -61.2, "PW6B95-D3(BJ)": -74.7, "PBE0-D3(BJ)": -78.5, "r²SCAN-D4": -90.4, "range": "29.2 kJ/mol, 38% of their mean size", "signs": "agree"}, "of_which_zero_point_kJ_mol": -0.2, "reaction_entropy_at_298_K_J_mol_K": 23.3, "ωB97M-V_reaction_free_energy_at_1_bar_kJ_mol": {"100 °C": -70.0, "200 °C": -72.5, "300 °C": -75.1, "400 °C": -77.7}, "paths": [{"whole_spin": "singlet", "tries": 64, "path": "The lowest found. A lower one may exist.", "stages": [{"no_barrier": "On the potential the free reactants can fall together into an intermediate with both the old and the new bonds with no barrier. ωB97X-D3(BJ) single points at 23 places on that approach, from +1 to -258 kJ/mol over those molecules in their lowest spins, show none over 4 kJ/mol, though one between two of them wouldn't show, and that functional and basis tend to bind more than ωB97M-V does."}, {"no_barrier": "On the potential the free products can fall together into an intermediate with both the old and the new bonds with no barrier. ωB97X-D3(BJ) single points at 22 places on that approach, from +5 to -230 kJ/mol over those molecules in their lowest spins, show none over 4 kJ/mol, though one between two of them wouldn't show, and that functional and basis tend to bind more than ωB97M-V does."}], "lowest_complexes_found": [{"what": "the products' complex", "enthalpy_over_the_free_reactants_at_298_K_kJ_mol": {"ωB97M-V": -267.3, "PW6B95-D3(BJ)": -281.4, "PBE0-D3(BJ)": -268.8, "r²SCAN-D4": -262.0, "range": "19.4 kJ/mol, 7% of their mean size", "signs": "agree"}, "entropy_at_298_K_J_mol_K": -186.6, "parting": ["Rh–Cl 2.55 Å, order 0.41", "Al–I 4.68 Å, order 0.00"], "forming": ["Rh–I 2.50 Å, order 1.11", "Al–Cl 2.15 Å, order 0.91"], "other_bonds_between_the_two": ["Rh–Al 2.70 Å, order 0.13", "Rh–I 2.51 Å, order 1.00", "Cl–Al 2.17 Å, order 0.84"], "charge_on_the_first_reactants_atoms_e": -0.18}, {"what": "an intermediate with both the old and the new bonds", "enthalpy_over_the_free_reactants_at_298_K_kJ_mol": {"ωB97M-V": -225.1, "PW6B95-D3(BJ)": -240.6, "PBE0-D3(BJ)": -229.5, "r²SCAN-D4": -219.7, "range": "20.9 kJ/mol, 9% of their mean size", "signs": "agree"}, "entropy_at_298_K_J_mol_K": -186.8, "parting": ["Rh–Cl 2.48 Å, order 0.48", "Al–I 2.58 Å, order 0.65"], "forming": ["Rh–I 2.51 Å, order 1.00", "Al–Cl 2.17 Å, order 0.87"], "other_bonds_between_the_two": ["Rh–Al 2.74 Å, order 0.14", "Rh–I 2.71 Å, order 0.64"], "charge_on_the_first_reactants_atoms_e": -0.29}, {"what": "the reactants' complex", "enthalpy_over_the_free_reactants_at_298_K_kJ_mol": {"ωB97M-V": -39.4, "PW6B95-D3(BJ)": -46.8, "PBE0-D3(BJ)": -45.9, "r²SCAN-D4": -44.1, "range": "7.4 kJ/mol, 17% of their mean size", "signs": "agree"}, "entropy_at_298_K_J_mol_K": -162.0, "parting": ["Rh–Cl 2.19 Å, order 0.90", "Al–I 2.45 Å, order 1.21"], "forming": ["Rh–I 4.30 Å, order 0.00", "Al–Cl 2.45 Å, order 0.44"], "charge_on_the_first_reactants_atoms_e": 0.28}]}, {"whole_spin": "triplet", "tries": 64, "path": "The lowest found. A lower one may exist.", "stages": [{"no_barrier": "On the potential the free reactants can fall together into the products' complex with no barrier. ωB97X-D3(BJ) single points at 19 places on that approach, from -12 to -243 kJ/mol over those molecules in their lowest spins, show none over 4 kJ/mol, though one between two of them wouldn't show, and that functional and basis tend to bind more than ωB97M-V does."}]}], "rates": {"whole_spin": "singlet", "no_saddle": "The methods enter only by the reaction's free energy, so their agreement says nothing of the rate's error.", "°C": [100, 200, 300, 400], "log10_rate_constant_cm3_per_molecule_and_s": {"hard spheres": [-9.7, -9.7, -9.6, -9.6]}, "ωB97M-V_log10_chance_per_collision": [0.0, 0.0, 0.0, 0.0], "ωB97M-V_limited_at_300_°C_by": "the reactants' meeting, so this is only a ceiling, and the need to line up can make the real rate far lower"}, "doubts": ["Some of these results are doubtful; see the notes after them."], "notes_on_the_results": {"doubts": ["RhCl3 is lower as a triplet in PW6B95-D3(BJ) (3 kJ/mol) and PBE0-D3(BJ) (10 kJ/mol) and r²SCAN-D4 (23 kJ/mol), but every method's values are for the singlet.", "RhCl3 is lower as a quintet in r²SCAN-D4 (11 kJ/mol), but every method's values are for the singlet.", "The rate is the singlet path's, which the products in their lowest spins can reach only by a change of spin. That crossing wasn't calculated, and can make it far slower, unless they can first form in that spin at little cost.", "At 100 °C and 1 bar a complex's free energy in ωB97M-V is 127 kJ/mol under both the free reactants' and the products'. So once collisions have cooled it the pair can be held there, and the products may come far more slowly than this rate, which counts only free reactants."]}, "run_times": ["search over shapes, conformers and spins, with the learned potential OrbMol-v2, 4 runs (4 atoms): 13 to 26 s each on 4 vCPUs (AMD EPYC).", "ωB97X-D3(BJ) relaxations and vibrations, and single points in four functionals, in PySCF, 2 runs (4 atoms): 2,170 to 2,807 s each on 16 vCPUs (AMD EPYC, Intel Xeon).", "ωB97X-D3(BJ) relaxations and vibrations, and single points in four functionals, in PySCF, 2 runs (4 atoms): 91 to 127 s each on 8 vCPUs (AMD EPYC).", "search for a reaction's path, with the learned potential OrbMol-v2, 2 runs (8 atoms): 124 to 146 s each on 16 vCPUs (AMD EPYC, Intel Xeon).", "ωB97X-D3(BJ) single points along a path, in PySCF, 3 runs (8 atoms): 1,698 to 3,227 s each on 16 vCPUs (AMD EPYC).", "ωB97X-D3(BJ) relaxation of a complex, its vibrations, and single points in four functionals, in PySCF, 3 runs (8 atoms): 1,443 to 2,573 s each on 16 vCPUs (AMD EPYC).", "CCSD(T) in a triple-zeta basis, and MP2 in that and a quadruple-zeta one, in PySCF, 4 runs (4 atoms): 207 to 3,020 s each on 8 vCPUs (AMD EPYC, Intel Xeon)."]}